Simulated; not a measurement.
{"material": "amorphous Si₇₆Sc₂₄ oxide", "family": "silicate, aluminate and oxynitride glasses", "design": {"Al": 0, "Mg": 0, "Sr": 0, "La": 0, "Y": 0, "Sc": 24, "Ta": 0, "Ti": 0, "nitrogen": 0}, "nominal_atomic_percent": {"Si": 26.39, "Sc": 8.33, "O": 65.28}, "method": "One small cell of this glass, which a learned potential quenched from the melt. r²SCAN in the DFT code relaxed the atoms without spin, in a cell whose volume the potential had set, and HSE06 was run on the result. A gap lies between a cell's highest filled and lowest empty levels at Γ, so tail and defect states count. The formation energy is from the elements' crystals and O₂ and N₂ molecules, with no correction. The quench is many orders of magnitude faster than any real melt's, and the glass has no hydrogen or pores, so a deposited film may be denser or lighter. This composition may crystallise or unmix when it is really melted.", "check_against_measurements": "None of these values has been checked against measurements.", "atoms_in_the_cell": {"O": 54, "Sc": 8, "Si": 21}, "shows_crystalline_order": false, "formation_energy_ev_per_atom": -3.077, "r2scan_gap_ev": 4.461, "hse06_gap_ev": 5.8, "relaxation": {"converged": true, "steps": 13, "energy_change_ev": -0.256, "largest_force_left_ev_per_angstrom": 0.015}, "structure_from_the_learned_potential": {"cubic_cell_side_angstrom": 10.647, "positions_angstrom": {"O": [[5.707, 1.26, 7.62], [6.11, 5.911, 5.55], [4.244, 6.969, 7.091], [1.556, 3.168, 3.044], [3.493, 1.351, 3.259], [2.196, 0.131, 9.408], [9.141, 9.085, 1.929], [10.589, 4.544, 7.452], [0.021, 0.688, 1.785], [8.005, 5.307, 3.867], [6.667, 6.913, 7.975], [2.559, 8.275, 3.567], [2.494, 4.734, 4.999], [4.658, 2.782, 5.132], [2.295, 1.589, 0.898], [1.336, 8.208, 1.246], [4.38, 3.158, 9.884], [8.048, 0.92, 1.393], [4.96, 0.189, 5.254], [0.06, 6.299, 9.581], [6.134, 2.667, 1.003], [6.098, 1.35, 3.229], [1.829, 5.86, 2.612], [4.277, 9.29, 10.037], [5.743, 10.608, 0.963], [9.141, 0.288, 3.736], [10.474, 2.162, 8.421], [10.602, 4.942, 4.122], [3.772, 10.149, 7.459], [6.026, 7.907, 0.944], [2.658, 2.325, 7.492], [5.207, 4.573, 7.523], [2.439, 8.208, 8.621], [6.29, 9.359, 6.998], [10.326, 9.338, 10.022], [6.816, 9.131, 9.551], [3.769, 3.595, 1.801], [5.707, 6.293, 3.016], [8.736, 8.534, 7.948], [0.085, 8.275, 4.47], [3.706, 7.108, 1.469], [8.687, 2.575, 6.91], [8.68, 0.327, 8.683], [0.385, 2.298, 5.734], [7.755, 2.727, 9.315], [1.745, 10.297, 5.104], [2.02, 7.793, 6.079], [0.217, 10.105, 7.481], [7.414, 7.836, 4.365], [2.113, 5.738, 7.85], [9.309, 3.316, 2.74], [1.435, 4.024, 9.682], [9.568, 5.988, 1.824], [5.416, 5.26, 0.62]], "Sc": [[10.223, 7.366, 0.52], [3.519, 3.774, 6.365], [2.436, 2.385, 9.553], [10.391, 2.032, 3.652], [1.554, 0.681, 6.748], [1.166, 10.257, 0.511], [8.993, 8.846, 3.992], [5.954, 2.932, 8.538]], "Si": [[6.488, 1.232, 1.669], [4.936, 3.709, 0.684], [0.823, 5.169, 8.744], [7.123, 8.486, 8.095], [5.741, 9.247, 0.083], [8.797, 1.897, 8.454], [5.249, 10.598, 6.822], [9.339, 4.92, 3.024], [9.2, 0.055, 2.085], [9.727, 9.71, 8.531], [10.276, 3.035, 6.986], [5.598, 6.1, 7.048], [4.817, 1.464, 4.243], [1.521, 4.744, 3.744], [5.229, 6.622, 1.527], [2.675, 7.174, 7.384], [2.338, 7.365, 2.258], [1.59, 8.717, 4.822], [6.833, 6.359, 4.183], [3.206, 9.601, 8.892], [2.781, 2.372, 2.223]]}}, "structure_relaxed_by_dft": {"cubic_cell_side_angstrom": 10.647, "positions_angstrom": {"O": [[5.829, 1.35, 7.535], [6.134, 5.948, 5.51], [4.178, 6.932, 6.953], [1.582, 3.102, 2.971], [3.566, 1.3, 3.186], [2.135, 0.172, 9.17], [9.134, 9.102, 1.953], [10.52, 4.543, 7.536], [0.069, 0.648, 1.571], [8.014, 5.27, 3.86], [6.563, 6.978, 7.942], [2.603, 8.338, 3.622], [2.446, 4.614, 5.01], [4.718, 2.755, 5.032], [2.399, 1.499, 0.822], [1.333, 8.206, 1.317], [4.515, 3.141, 9.848], [8.069, 0.897, 1.327], [4.969, 0.163, 5.267], [0.084, 6.274, 9.669], [6.156, 2.704, 1.13], [6.184, 1.233, 3.256], [1.754, 5.911, 2.747], [3.965, 9.396, 10.304], [5.718, 0.018, 0.955], [9.262, 0.421, 3.634], [10.475, 2.088, 8.406], [10.564, 4.663, 4.06], [4.104, 10.043, 7.612], [5.927, 7.941, 0.898], [2.666, 2.33, 7.44], [5.242, 4.587, 7.468], [2.489, 8.235, 8.556], [6.572, 9.472, 6.877], [10.443, 9.325, 10.051], [6.413, 9.233, 9.42], [3.748, 3.572, 1.726], [5.772, 6.325, 2.982], [8.658, 8.456, 8.279], [0.112, 8.433, 4.392], [3.663, 7.036, 1.535], [8.583, 2.616, 7.076], [8.662, 0.297, 8.867], [0.222, 2.317, 5.767], [7.769, 2.708, 9.46], [1.842, 10.298, 5.323], [1.885, 7.712, 6.068], [0.012, 10.028, 7.42], [7.512, 7.842, 4.323], [2.083, 5.748, 7.887], [9.175, 3.294, 2.582], [1.472, 3.978, 9.66], [9.597, 5.989, 1.842], [5.418, 5.266, 0.614]], "Sc": [[10.22, 7.386, 0.568], [3.599, 3.697, 6.292], [2.537, 2.407, 9.473], [10.322, 2.216, 3.66], [1.333, 0.723, 6.863], [1.313, 10.236, 0.471], [9.008, 8.994, 4.02], [6.099, 2.993, 8.471]], "Si": [[6.536, 1.231, 1.676], [4.974, 3.703, 0.678], [0.822, 5.16, 8.777], [7.052, 8.522, 8.113], [5.539, 9.303, 0.115], [8.798, 1.865, 8.584], [5.408, 10.624, 6.812], [9.294, 4.876, 2.961], [9.269, 0.072, 2.001], [9.691, 9.678, 8.633], [10.178, 3.057, 7.043], [5.566, 6.12, 6.988], [4.864, 1.395, 4.208], [1.516, 4.665, 3.738], [5.21, 6.622, 1.521], [2.634, 7.159, 7.348], [2.323, 7.383, 2.348], [1.607, 8.763, 4.871], [6.888, 6.39, 4.158], [3.22, 9.627, 8.874], [2.821, 2.309, 2.159]]}}, "run_times": ["a learned potential's quench at 7 K/ps in LAMMPS, 4 melts to a run, 4 runs (398 to 403 atoms): 2,810 to 4,871 s each on 4 vCPUs (AMD EPYC, Intel Xeon).", "a learned potential's quench of 6 small cells in LAMMPS (78 atoms): 222 s on 4 vCPUs (AMD EPYC).", "r²SCAN relaxation, 6 runs (78 to 83 atoms): 38 to 74 s each on 16 vCPUs (AMD EPYC, Intel Xeon).", "r²SCAN single point, 6 runs (78 to 83 atoms): 7 to 10 s each on 16 vCPUs (AMD EPYC, Intel Xeon).", "HSE06 single point, 6 runs (78 to 83 atoms): 12 to 25 s each on 16 vCPUs (AMD EPYC)."]}